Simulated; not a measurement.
{"material": "P6₃/mmc WB₂(0001) on P2₁/m ZrSe₃(001)", "family": "metals on semiconductors and insulators", "design": {"substrate": "ZrSe3", "film": "WB2", "fit": 1}, "method": "One abrupt interface between two stoichiometric slabs in vacuum, at 0 K, with the film strained to the substrate. Indices are on the axes of each space group's standard setting. Each crystal was relaxed beforehand in r²SCAN+rVV10 in VASP. The learned potential PET-MAD ranked its faces and endings, and with D3 chose the arrangement, and but for magnetic metals and some other magnets set the film's thinning and inner displacements and each slab's far face, which DFT holds as they are. r²SCAN+rVV10 in our DFT code (PAW, 480 eV, dipole correction) relaxed up to 6 Å on each side of the interface, and the same atoms of each slab alone, for up to three pairs of endings. The values are those of the pair with the highest work of separation less the cost of its two cuts, which is the potential's. Band edges are those of the unstrained bulk crystals in HSE06, plus any spin–orbit shift from r²SCAN in VASP, lined up by the atoms' potentials in each slab's middle, and followed to the interface along any field there.", "check_against_measurements": {"summary": "The barriers were compared with published measurements on 249 pairs, whatever face was measured and with a pair's two barriers related by its measured gap, and were 0.45 eV off for electrons and 0.53 for holes (root mean square), with the largest misses on wide gaps. Their differences between two substrates under one metal beat predicting none, though for electrons only narrowly without the gaps of over 5 eV, but those between two metals on one substrate didn't: they were 0.44 eV off against 0.38, though 70% of those measured at 0.2 eV or more had the right sign. The works were compared with those of 62 pairs, mostly from liquid drops on ceramics or glass and then raised by 28% (the median by which the solid metals' calculated surface energies exceed their liquids' measured surface tensions), and were 0.76 J/m² too high on average, most of all on nitrides, SiC and diamond, and their differences were worse than predicting none (1.04 against 0.54 J/m²). The dipole is unchecked. Where two metals' barriers were calculated to differ by 0.65 eV or more, the measured difference was typically a third of that, so a ranking of metals is the calculation's, and may not hold in real contacts. The 25 electron barriers that were calculated at 0.6 eV or less, with 1.5 eV or more for holes, were 0.5 eV too low on average. About a fifth of the library was added after this comparison: most of its magnets, ordered alloys and semimetals, every crystal of over 24 atoms, and those with Pr, Nd or a noble gas. Eleven electron barriers with those metals, seven of them Cr's, were then 0.77 eV off, or 0.43 without Cr on BN, which was 2.2 eV too low. Three more were stopped unfinished.", "properties": {"electron barrier": {"bar": "missed, with an error in a change of substrate of 0.63 eV, against a bar of 0.40 and 1.31 for predicting no change", "least_change_taken_as_resolved": "0.65 eV"}, "hole barrier": {"bar": "missed, with an error in a change of substrate of 0.80 eV, against a bar of 0.40 and 1.71 for predicting no change", "least_change_taken_as_resolved": "0.8 eV"}}, "failed": {"a barrier's change between two metals on one substrate": "an error of 0.44 eV, against a bar of 0.40 and 0.38 for predicting no change", "work of separation": "an error in a change of 1.04 J/m², against a bar of 0.45 and 0.54 for predicting no change"}}, "known_limit": "Against measurements of liquid metals on crystals with a gap, this method's works of separation did worse than predicting no change. They are those of ideal, clean faces, and can be many times the measured ones, above all on diamond, SiC and nitrides.", "warnings": ["Nothing tests whether the two crystals would react, or whether this interface could be grown. Other faces, endings or oxygen contents can give very different values."], "caution": "Some of these results are doubtful; see the notes after them.", "substrate": {"formula": "ZrSe3", "space_group": "P2_1/m", "lattice_lengths_A": [5.418, 3.761, 9.544], "face": "(001)", "cells_in_the_ending": 1, "outer_planes_before_relaxing": "Se₂, Zr at 1.7 Å, Se at 2.6 Å", "hse06_gap_eV": 0.95, "r2scan_rvv10_gap_without_spin_orbit_coupling_eV": 0.56, "spin_orbit_coupling_included": true, "bare_ionisation_energy_eV": 5.71, "bare_electron_affinity_eV": 4.76}, "film": {"formula": "WB2", "space_group": "P6_3/mmc", "lattice_lengths_A": [3.006, 3.006, 13.93], "face": "(0001)", "cells_in_the_ending": 1, "outer_planes_before_relaxing": "W, B at 1.6 Å, B at 2.2 Å", "note": "The lattice lengths are the unstrained crystal's, and the bare levels the strained film's.", "bare_work_function_eV": 4.9}, "fit": "10 cells of WB₂(0001) on 4 of ZrSe₃(001), with [1-100] along [100], in 81.5 Å² and 216 atoms; the film is strained by +4.1% and +0.1% in the plane and −1.0% along its normal", "values": {"electron_barrier_eV": -0.11, "hole_barrier_eV": 1.06, "work_of_separation_J_per_m2": 2.96, "shortest_distance_across_A": 2.48, "interface_dipole_eV": 0.25}, "standard_errors": {"electron_barrier_eV": 0.2, "hole_barrier_eV": 0.2, "interface_dipole_eV": 0.2}, "definitions": {"electron_barrier_eV": "The substrate's conduction edge less the Fermi level.", "hole_barrier_eV": "The Fermi level less the substrate's valence edge.", "work_of_separation_J_per_m2": "The energy to part the interface into two relaxed slabs, with the film still strained.", "shortest_distance_across_A": "The shortest distance between an atom of the substrate and one of the film.", "interface_dipole_eV": "How far joining raises the film's levels against the substrate's, from where a common vacuum level puts them.", "standard_errors": "Rough allowances for tied endings, a field in a slab, charge in r²SCAN's bands or a semimetal's gap on the k-mesh. They aren't statistical, and leave out the method's own error."}, "search": ["the learned potential PET-MAD, with D3's dispersion, relaxed 32 placings of 2 pairs of endings, and has a work of separation of 3.50 J/m² for this one", "ZrSe₃ ends, before relaxing and in one cell of its face, in Se₂, Zr at 1.7 Å, Se at 2.6 Å", "WB₂ ends, before relaxing and in one cell of its face, in W, B at 1.6 Å, B at 2.2 Å"], "other_endings": [], "bonding": "shortest distance across 2.48 Å (W–Se, the film's atom first); contacts within 1.17 times their covalent radii and 0.7 Å of both atoms' shortest: W–Se 29.4 per nm² at 2.48–2.65 Å", "structure": {"cell_A": [[0.0, 5.418, 0.0], [-15.044, 0.0, 0.0], [0.0, 0.0, 53.76]], "symbols": "Se Se Zr Se Se Zr Se Se Se Se Zr Se Se Zr Se Se Se Se Zr Se Se Zr Se Se Se Se Zr Se Se Zr Se Se Se Se Zr Se Se Zr Se Se Se Se Zr Se Se Zr Se Se Se Se Zr Se Se Zr Se Se Se Se Zr Se Se Zr Se Se Se Se Zr Se Se Zr Se Se Se Se Zr Se Se Zr Se Se Se Se Zr Se Se Zr Se Se Se Se Zr Se Se Zr Se Se B B W B B W B B W B B W B B W B B W B B W B B W B B W B B W B B W B B W B B W B B W B B W B B W B B W B B W B B W B B W B B W B B W B B W B B W B B W B B W B B W B B W B B W B B W B B W B B W B B W B B W B B W B B W B B W B B W B B W B B W", "substrate_atoms": 96, "positions_from_the_learned_potential_A": [[-10.34, 5.23, 7.2], [-10.35, 2.16, 7.22], [-8.47, 0.98, 8.84], [-8.46, 3.69, 9.83], [-10.34, 0.98, 10.82], [-10.34, 3.69, 11.81], [-8.46, 2.49, 13.42], [-8.46, 4.84, 13.47], [-10.34, 1.06, 16.65], [-10.34, 3.41, 16.71], [-8.46, 2.21, 18.31], [-8.46, 4.92, 19.29], [-10.34, 2.21, 20.3], [-10.34, 4.92, 21.28], [-8.46, 3.72, 22.88], [-8.46, 0.66, 22.94], [-10.34, 2.29, 26.12], [-10.34, 4.64, 26.17], [-8.46, 3.45, 27.78], [-8.47, 0.71, 28.91], [-10.36, 3.43, 29.74], [-10.63, 0.68, 30.56], [-8.01, 4.57, 32.59], [-9.34, 1.89, 32.57], [-6.58, 5.23, 7.2], [-6.59, 2.16, 7.22], [-4.7, 0.98, 8.84], [-4.7, 3.69, 9.83], [-6.58, 0.98, 10.82], [-6.58, 3.69, 11.81], [-4.7, 2.49, 13.42], [-4.7, 4.84, 13.47], [-6.58, 1.06, 16.65], [-6.58, 3.41, 16.71], [-4.7, 2.21, 18.31], [-4.7, 4.92, 19.29], [-6.58, 2.21, 20.3], [-6.58, 4.92, 21.28], [-4.7, 3.72, 22.88], [-4.7, 0.66, 22.94], [-6.58, 2.29, 26.12], [-6.58, 4.64, 26.17], [-4.7, 3.45, 27.78], [-4.69, 0.71, 28.91], [-6.58, 3.42, 29.84], [-6.57, 0.83, 30.86], [-5.16, 4.57, 32.59], [-3.83, 1.89, 32.56], [-2.82, 5.23, 7.2], [-2.83, 2.16, 7.22], [-0.94, 0.98, 8.84], [-0.94, 3.69, 9.83], [-2.82, 0.98, 10.82], [-2.82, 3.69, 11.81], [-0.94, 2.49, 13.42], [-0.94, 4.84, 13.47], [-2.82, 1.06, 16.65], [-2.82, 3.41, 16.71], [-0.94, 2.21, 18.31], [-0.94, 4.92, 19.29], [-2.82, 2.21, 20.3], [-2.82, 4.92, 21.28], [-0.94, 3.72, 22.88], [-0.94, 0.66, 22.94], [-2.82, 2.29, 26.12], [-2.82, 4.64, 26.17], [-0.94, 3.45, 27.78], [-0.79, 0.75, 28.65], [-2.8, 3.43, 29.74], [-2.52, 0.68, 30.56], [-1.96, 4.55, 32.62], [-0.57, 1.85, 32.49], [-14.1, 5.23, 7.2], [-14.11, 2.16, 7.22], [-12.23, 0.98, 8.84], [-12.22, 3.69, 9.83], [-14.11, 0.98, 10.82], [-14.1, 3.69, 11.81], [-12.22, 2.49, 13.42], [-12.22, 4.84, 13.47], [-14.1, 1.06, 16.65], [-14.1, 3.41, 16.71], [-12.22, 2.21, 18.31], [-12.22, 4.92, 19.29], [-14.1, 2.21, 20.3], [-14.1, 4.92, 21.28], [-12.22, 3.72, 22.88], [-12.22, 0.66, 22.94], [-14.1, 2.29, 26.12], [-14.1, 4.64, 26.17], [-12.22, 3.45, 27.78], [-12.37, 0.75, 28.66], [-14.1, 3.37, 29.86], [-14.11, 0.47, 30.71], [-11.21, 4.55, 32.62], [-12.6, 1.84, 32.49], [-0.57, 0.03, 46.55], [-0.57, 1.84, 46.56], [-2.07, 0.95, 45.01], [-0.57, 1.86, 43.43], [-2.08, 0.94, 42.78], [-0.57, 1.86, 41.22], [-0.57, 0.06, 39.66], [-2.08, 0.96, 39.66], [-0.57, 1.86, 38.1], [-2.08, 0.95, 36.53], [-0.57, 1.85, 35.84], [-2.1, 0.96, 34.34], [-3.58, 0.03, 46.55], [-3.58, 1.84, 46.56], [-5.08, 0.95, 45.01], [-3.58, 1.86, 43.43], [-5.08, 0.94, 42.78], [-3.58, 1.86, 41.22], [-3.58, 0.06, 39.66], [-5.08, 0.96, 39.66], [-3.58, 1.86, 38.11], [-5.08, 0.95, 36.56], [-3.6, 1.86, 35.86], [-5.19, 0.94, 34.38], [-2.07, 2.74, 46.55], [-2.07, 4.55, 46.56], [-3.58, 3.65, 45.01], [-2.07, 4.57, 43.43], [-3.58, 3.65, 42.78], [-2.08, 4.57, 41.22], [-2.08, 2.77, 39.66], [-3.58, 3.67, 39.66], [-2.07, 4.57, 38.1], [-3.58, 3.66, 36.53], [-2.06, 4.57, 35.84], [-3.59, 3.66, 34.36], [-6.59, 0.03, 46.55], [-6.59, 1.84, 46.56], [-8.09, 0.95, 45.01], [-6.59, 1.86, 43.43], [-8.09, 0.94, 42.78], [-6.59, 1.86, 41.22], [-6.59, 0.06, 39.66], [-8.09, 0.96, 39.66], [-6.59, 1.86, 38.15], [-8.1, 0.94, 36.56], [-6.59, 1.86, 35.93], [-7.98, 0.94, 34.39], [-5.08, 2.74, 46.55], [-5.08, 4.55, 46.56], [-6.58, 3.65, 45.01], [-5.08, 4.57, 43.43], [-6.59, 3.65, 42.78], [-5.08, 4.57, 41.22], [-5.08, 2.77, 39.66], [-6.59, 3.67, 39.66], [-5.08, 4.57, 38.12], [-6.59, 3.66, 36.57], [-5.09, 4.57, 35.88], [-6.59, 3.6, 34.41], [-9.59, 0.03, 46.55], [-9.6, 1.84, 46.56], [-11.1, 0.95, 45.01], [-9.6, 1.86, 43.43], [-11.1, 0.94, 42.78], [-9.6, 1.86, 41.22], [-9.6, 0.06, 39.66], [-11.1, 0.96, 39.66], [-9.6, 1.86, 38.11], [-11.1, 0.95, 36.53], [-9.57, 1.86, 35.86], [-11.07, 0.96, 34.34], [-8.09, 2.74, 46.55], [-8.09, 4.55, 46.56], [-9.59, 3.65, 45.01], [-8.09, 4.57, 43.43], [-9.6, 3.65, 42.78], [-8.09, 4.57, 41.22], [-8.09, 2.77, 39.66], [-9.6, 3.67, 39.66], [-8.1, 4.57, 38.12], [-9.6, 3.66, 36.53], [-8.09, 4.57, 35.88], [-9.58, 3.66, 34.36], [-12.6, 0.03, 46.55], [-12.6, 1.84, 46.56], [-14.11, 0.95, 45.01], [-12.61, 1.86, 43.43], [-14.11, 0.94, 42.78], [-12.61, 1.86, 41.22], [-12.61, 0.06, 39.66], [-14.11, 0.96, 39.66], [-12.6, 1.86, 38.1], [-14.11, 0.94, 36.53], [-12.61, 1.85, 35.84], [-14.11, 0.88, 34.37], [-11.1, 2.74, 46.55], [-11.1, 4.55, 46.56], [-12.6, 3.65, 45.01], [-11.1, 4.57, 43.43], [-12.61, 3.65, 42.78], [-11.1, 4.57, 41.22], [-11.1, 2.77, 39.66], [-12.61, 3.67, 39.66], [-11.11, 4.57, 38.1], [-12.6, 3.65, 36.53], [-11.11, 4.57, 35.84], [-12.73, 3.65, 34.36], [-14.11, 2.74, 46.55], [-14.11, 4.55, 46.56], [-0.57, 3.65, 45.01], [-14.11, 4.57, 43.43], [-0.57, 3.65, 42.78], [-14.11, 4.57, 41.22], [-14.11, 2.77, 39.66], [-0.57, 3.67, 39.66], [-14.11, 4.57, 38.13], [-0.58, 3.65, 36.53], [-14.11, 4.58, 35.9], [-0.45, 3.65, 34.36]], "relaxed_positions_A": [[-10.34, 5.23, 7.2], [-10.35, 2.16, 7.22], [-8.47, 0.98, 8.84], [-8.46, 3.69, 9.83], [-10.34, 0.98, 10.82], [-10.34, 3.69, 11.81], [-8.46, 2.49, 13.42], [-8.46, 4.84, 13.47], [-10.34, 1.06, 16.65], [-10.34, 3.41, 16.71], [-8.46, 2.21, 18.31], [-8.46, 4.92, 19.29], [-10.34, 2.21, 20.3], [-10.34, 4.92, 21.28], [-8.46, 3.72, 22.88], [-8.46, 0.66, 22.94], [-10.34, 2.29, 26.12], [-10.34, 4.64, 26.17], [-8.46, 3.45, 27.78], [-8.48, 0.71, 28.89], [-10.36, 3.43, 29.75], [-10.65, 0.7, 30.57], [-8.02, 4.57, 32.59], [-9.35, 1.9, 32.57], [-6.58, 5.23, 7.2], [-6.59, 2.16, 7.22], [-4.7, 0.98, 8.84], [-4.7, 3.69, 9.83], [-6.58, 0.98, 10.82], [-6.58, 3.69, 11.81], [-4.7, 2.49, 13.42], [-4.7, 4.84, 13.47], [-6.58, 1.06, 16.65], [-6.58, 3.41, 16.71], [-4.7, 2.21, 18.31], [-4.7, 4.92, 19.29], [-6.58, 2.21, 20.3], [-6.58, 4.92, 21.28], [-4.7, 3.72, 22.88], [-4.7, 0.66, 22.94], [-6.58, 2.29, 26.12], [-6.58, 4.64, 26.17], [-4.7, 3.45, 27.78], [-4.68, 0.71, 28.88], [-6.58, 3.41, 29.83], [-6.58, 0.77, 30.85], [-5.16, 4.57, 32.6], [-3.83, 1.9, 32.57], [-2.82, 5.23, 7.2], [-2.83, 2.16, 7.22], [-0.94, 0.98, 8.84], [-0.94, 3.69, 9.83], [-2.82, 0.98, 10.82], [-2.82, 3.69, 11.81], [-0.94, 2.49, 13.42], [-0.94, 4.84, 13.47], [-2.82, 1.06, 16.65], [-2.82, 3.41, 16.71], [-0.94, 2.21, 18.31], [-0.94, 4.92, 19.29], [-2.82, 2.21, 20.3], [-2.82, 4.92, 21.28], [-0.94, 3.72, 22.88], [-0.94, 0.66, 22.94], [-2.82, 2.29, 26.12], [-2.82, 4.64, 26.17], [-0.94, 3.45, 27.78], [-0.79, 0.75, 28.64], [-2.81, 3.43, 29.75], [-2.51, 0.7, 30.57], [-1.96, 4.55, 32.61], [-0.58, 1.86, 32.51], [-14.1, 5.23, 7.2], [-14.11, 2.16, 7.22], [-12.23, 0.98, 8.84], [-12.22, 3.69, 9.83], [-14.11, 0.98, 10.82], [-14.1, 3.69, 11.81], [-12.22, 2.49, 13.42], [-12.22, 4.84, 13.47], [-14.1, 1.06, 16.65], [-14.1, 3.41, 16.71], [-12.22, 2.21, 18.31], [-12.22, 4.92, 19.29], [-14.1, 2.21, 20.3], [-14.1, 4.92, 21.28], [-12.22, 3.72, 22.88], [-12.22, 0.66, 22.94], [-14.1, 2.29, 26.12], [-14.1, 4.64, 26.17], [-12.22, 3.45, 27.78], [-12.38, 0.75, 28.64], [-14.1, 3.34, 29.85], [-14.11, 0.42, 30.75], [-11.22, 4.55, 32.61], [-12.6, 1.86, 32.51], [-0.57, 0.04, 46.56], [-0.57, 1.85, 46.58], [-2.07, 0.96, 45.02], [-0.57, 1.87, 43.44], [-2.07, 0.95, 42.79], [-0.57, 1.87, 41.24], [-0.57, 0.07, 39.68], [-2.07, 0.97, 39.68], [-0.57, 1.87, 38.1], [-2.08, 0.95, 36.52], [-0.57, 1.86, 35.84], [-2.11, 0.95, 34.34], [-3.58, 0.04, 46.56], [-3.58, 1.85, 46.58], [-5.08, 0.96, 45.02], [-3.58, 1.87, 43.44], [-5.08, 0.95, 42.79], [-3.58, 1.87, 41.24], [-3.58, 0.07, 39.68], [-5.08, 0.97, 39.68], [-3.58, 1.87, 38.11], [-5.09, 0.96, 36.55], [-3.6, 1.85, 35.86], [-5.21, 0.95, 34.4], [-2.07, 2.75, 46.56], [-2.07, 4.56, 46.58], [-3.57, 3.66, 45.02], [-2.07, 4.58, 43.44], [-3.58, 3.66, 42.79], [-2.07, 4.58, 41.24], [-2.07, 2.78, 39.68], [-3.58, 3.68, 39.68], [-2.07, 4.58, 38.1], [-3.57, 3.66, 36.53], [-2.07, 4.57, 35.84], [-3.58, 3.66, 34.36], [-6.58, 0.04, 46.56], [-6.59, 1.85, 46.58], [-8.09, 0.96, 45.02], [-6.59, 1.87, 43.44], [-8.09, 0.95, 42.79], [-6.59, 1.87, 41.24], [-6.59, 0.07, 39.68], [-8.09, 0.97, 39.68], [-6.59, 1.87, 38.16], [-8.08, 0.96, 36.55], [-6.59, 1.87, 35.94], [-7.96, 0.95, 34.4], [-5.08, 2.75, 46.56], [-5.08, 4.56, 46.58], [-6.58, 3.66, 45.02], [-5.08, 4.58, 43.44], [-6.59, 3.66, 42.79], [-5.08, 4.58, 41.24], [-5.08, 2.78, 39.68], [-6.59, 3.68, 39.68], [-5.08, 4.58, 38.12], [-6.59, 3.66, 36.56], [-5.09, 4.57, 35.87], [-6.59, 3.58, 34.42], [-9.59, 0.04, 46.56], [-9.59, 1.85, 46.58], [-11.1, 0.96, 45.02], [-9.6, 1.87, 43.44], [-11.1, 0.95, 42.79], [-9.6, 1.87, 41.24], [-9.6, 0.07, 39.68], [-11.1, 0.97, 39.68], [-9.59, 1.87, 38.11], [-11.09, 0.95, 36.52], [-9.58, 1.85, 35.86], [-11.07, 0.95, 34.34], [-8.09, 2.75, 46.56], [-8.09, 4.56, 46.58], [-9.59, 3.66, 45.02], [-8.09, 4.58, 43.44], [-9.6, 3.66, 42.79], [-8.09, 4.58, 41.24], [-8.09, 2.78, 39.68], [-9.6, 3.68, 39.68], [-8.1, 4.58, 38.12], [-9.6, 3.66, 36.53], [-8.09, 4.57, 35.87], [-9.6, 3.66, 34.36], [-12.6, 0.04, 46.56], [-12.6, 1.85, 46.58], [-14.1, 0.96, 45.02], [-12.6, 1.87, 43.44], [-14.11, 0.95, 42.79], [-12.6, 1.87, 41.24], [-12.61, 0.07, 39.68], [-14.11, 0.97, 39.68], [-12.6, 1.87, 38.1], [-14.11, 0.95, 36.53], [-12.61, 1.86, 35.84], [-14.11, 0.86, 34.37], [-11.1, 2.75, 46.56], [-11.1, 4.56, 46.58], [-12.6, 3.66, 45.02], [-11.1, 4.58, 43.44], [-12.6, 3.66, 42.79], [-11.1, 4.58, 41.24], [-11.1, 2.78, 39.68], [-12.61, 3.68, 39.68], [-11.11, 4.58, 38.1], [-12.61, 3.66, 36.53], [-11.11, 4.57, 35.85], [-12.73, 3.68, 34.37], [-14.11, 2.75, 46.56], [-14.11, 4.56, 46.58], [-0.57, 3.66, 45.02], [-14.11, 4.58, 43.44], [-0.57, 3.66, 42.79], [-14.11, 4.58, 41.24], [-14.11, 2.78, 39.68], [-0.57, 3.68, 39.68], [-14.11, 4.57, 38.14], [-0.57, 3.66, 36.53], [-14.11, 4.59, 35.9], [-0.44, 3.68, 34.37]], "largest_force_eV_per_A": 0.044}, "notes_on_the_results": {"warnings": ["The Fermi level has reached r²SCAN's own conduction band, whose carriers hold it back, so the barriers are less sure. The edges are read just behind the relaxed atoms.", "A negative barrier's size isn't reliable, since the edges were corrected after the charge had settled, and the k-mesh misses the band's extremum. It means that there is little or no barrier, and that the other is about the gap."]}, "run_times": ["structure search with the learned potential PET-MAD and D3 (216 atoms): 479 s on 16 vCPUs (AMD EPYC).", "r²SCAN+rVV10 potentials and edges of a bulk crystal in our DFT code (8 atoms): 10 s on 16 vCPUs (AMD EPYC).", "HSE06 band edges of a bulk crystal in our DFT code (8 atoms): 9 s on 16 vCPUs (AMD EPYC).", "r²SCAN+rVV10 relaxation of a slab in our DFT code, 3 runs (96 to 216 atoms): 95 to 2,813 s each on 16 vCPUs (AMD EPYC, Intel Xeon).", "r²SCAN+rVV10 single point of a slab in our DFT code, 3 runs (96 to 216 atoms): 90 to 834 s each on 16 vCPUs (AMD EPYC, Intel Xeon)."]}